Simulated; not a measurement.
{"film": "amorphous In–Ga–Zn oxide (In:Ga:Zn = 1:2:1)", "defect": "an added N₂ molecule", "series": "N₂ molecules in amorphous In–Ga–Zn oxide (In:Ga:Zn = 1:2:1), from site to site", "method": "Plane-wave PAW DFT in our DFT code, at the one k-point (¼, ¼, ¼) and at the film's own fixed lattice. r²SCAN found the structures, with the middle of a smooth cutoff at 330 eV in the searches and then at 540 eV. HSE06, DD-PBE0 and HISS are single points at those structures, at 510 eV. DD-PBE0 has 1/ε∞ = 0.287 of exact exchange, by the film's calculated ε∞, and HISS is a double range-separated hybrid. An even number of electrons was relaxed without spin, and then tested for a lower magnetic state in r²SCAN, but not in the hybrids. \"HSE06, relaxed\" is no single point, but has each structure converged again in HSE06. At each charge DFT relaxed starting structures about the site. Where a first round of those gave a form of the wanted sort, with an even number of electrons, a learned potential proposed more. The lowest form of that sort was taken, which needn't be the lowest in the cell. Where hops were searched, it then settled, step by step, into any lower minimum that it reaches with its charge kept, either over less than 0.2 eV or, if that minimum is no hop away, by a way no higher than its lowest hop. The film wasn't annealed about it. Only whole, neutral N₂ was searched. The first starts lay within about 3.5 Å of the chosen O, and were followed wherever they relaxed to. No dispersion correction was added, which would lower a molecule's energy in the film. Its turning and rattling are treated as harmonic vibrations, which is crude in a wide void. A formation energy counts from the free molecule at rest. The edges are from a 2×2×2 mesh through Γ. Electrons that spread over more than a quarter of the atoms are the band's, and give no value. Atoms' charges and spins, lengths and harmonic wavenumbers are r²SCAN's, the last with all but the defect's own atoms held. A free energy adds the ideal gases, those atoms' modes and an O₂'s spin states, less the chosen O's three modes for each O of the film that those atoms include or replace, and no other change in the film's vibrations or edges. To see whether the glass itself had relaxed, each of r²SCAN's forms was undone and relaxed, which can miss a gain. A form one hop away wasn't, and may include one. It's the end of a hop that was recorded, and others may end lower. In, Ga and Zn count as bonded to O, F or N within 2.65, 2.35 and 2.5 Å, and to Cl within 0.35 more. Two anions are bonded within 2.1 Å, or 2.3 with Cl. A metal's count of O leaves out an added O₂. Its bond to O is broken or made if it passes that length by 0.15 Å on both sides. Coordinates are in Å from the middle of the defect's anions, or from the O that has most of a lone hole, as are a form's distances to the chosen site and to other forms. The film's change leaves out any atom that is added or taken out, with its bonds.", "film's_making": "The film is modelled by 8 cubic, periodic and stoichiometric cells of 171 atoms, with no surface and no hydrogen of their own. A learned potential cooled each from a melt, at 10 K/ps from 1,900 to 700 K, at no pressure. r²SCAN relaxed the cells to zero pressure, though a cube keeps a shear stress of about 1 GPa, and aged them: it put a vacancy (neutral, and +2) or a proton at each O, or a hydride beside each metal atom, relaxed, undid that and relaxed again, and kept any form that was over 0.04 eV lower with no O–O or metal–metal bond. A wider search can still find lower ones. A sputtered or ALD film isn't made so, and its structure may differ.", "known_errors": "At 30 sites of ten such defects in three compositions, r²SCAN's search was repeated with up to twice the starts and other random shakes. Of their 55 forms, 51 kept their energy within 0.05 eV. The other four differed by 0.3 to 0.5 eV (20 to 35% of r²SCAN's mean gap), two each way, so a search can miss a lower form. In cells four times as large, relaxed again in r²SCAN at the lower cutoff and with no new search, 55 formation energies moved by 0.13 eV, and 39 levels by 0.12 (root mean squares; both about 9% of that gap). Those of charged added O, of two holes and of two trapped electrons moved by up to 0.5. At the same structures, 16 r²SCAN levels differed in VASP by 0.04 eV, and 47 formation energies by 0.08 (root mean squares; 3 and 6% of that gap).", "lab_check": "No energy or level of this defect in an amorphous film was compared with a measurement, so those and their trends with composition are unchecked.", "cell": {"atoms": "In18 Ga36 Zn18 O99", "side_Å": 12.88, "film's_density_g/cm³": 5.66}, "site": "cell 2, site 126, an O that was chosen beside its cell's widest void", "cell's_gap_eV": {"r²SCAN": 1.57, "HSE06": 2.7, "DD-PBE0": 3.76, "HISS": 3.63, "HSE06, relaxed": 2.75}, "charges": [{"charge": "0", "starting_structures": "27", "it_is": "an N₂ molecule", "bonds": ["N–N at 1.096 Å"], "its_anions": [{"atom": "N", "its_metals_(and_how_many_O_each_has)": "none", "Bader_charge_e": -0.05}, {"atom": "N", "its_metals_(and_how_many_O_each_has)": "none", "Bader_charge_e": -0.03}], "from_the_chosen_site_Å": 2.7, "film's_change": {"furthest_move": "O by 0.27 Å"}, "atoms_within_3.5_Å_xyz": "N 0.52 -0.07 0.16; N -0.52 0.07 -0.16; O -0.43 -0.31 2.61; O -0.16 1.08 -2.60; O 1.61 2.42 0.02; In 0.24 -0.96 -2.75; O 0.12 -2.67 -1.48; Ga -2.14 -0.86 2.02; O 2.24 -0.79 -1.95; O -2.30 -1.99 0.58; O -1.58 2.68 -0.21; Ga 0.94 -1.62 2.63; O 0.56 -2.89 1.36; In 2.79 1.18 -1.20; In 0.12 2.94 -1.49; Ga -1.30 -3.15 -0.46", "its_own_atoms'_wavenumbers_cm⁻¹": [2372, 264, 235, 192, 161, 87], "formation_energy_eV": {"r²SCAN": 0.7, "HSE06": 1.06, "DD-PBE0": 1.02, "HISS": 0.92, "HSE06, relaxed": 1.06}, "to_add_for_a_free_energy_eV": {"against": "1 bar of N₂", "100 °C": 0.59}}], "note_on_the_runs": "A run of rough relaxations has up to four, with the time of all and the steps of the longest.", "run_times": ["rough r²SCAN relaxations of a search, in our DFT code, 8 runs (171 to 173 atoms): 143 to 958 s each on 4 vCPUs (AMD EPYC, Intel Xeon).", "relaxations with a learned potential, and not DFT (173 atoms): 9 s on one shared H100.", "r²SCAN relaxation and single point, in our DFT code (173 atoms): 254 s on 8 vCPUs (AMD EPYC).", "single points in HSE06, DD-PBE0, HISS, with the search for lower states, in our DFT code (173 atoms): 62 s on one H100.", "HSE06 relaxation and single point, in our DFT code (173 atoms): 24 s on one H100.", "r²SCAN force constants by finite differences, in our DFT code, 2 runs (171 to 173 atoms): 275 to 343 s each on 8 vCPUs (AMD EPYC).", "the molecule N₂ in each method, with its modes, in our DFT code (2 atoms): 206 s on 8 vCPUs (AMD EPYC).", "rough r²SCAN relaxations of a search, in our DFT code (171 atoms): 62 s on 8 vCPUs (AMD EPYC).", "r²SCAN relaxation and single point, in our DFT code (171 atoms): 14 s on one H200.", "single points in HSE06, DD-PBE0, HISS, with the search for lower states, in our DFT code (171 atoms): 55 s on one H200.", "HSE06 relaxation and single point, in our DFT code (171 atoms): 23 s on one H200.", "single points in r²SCAN, HSE06, DD-PBE0, HISS, with the search for lower states, in our DFT code (171 atoms): 134 s on one H200.", "single points in HSE06, with the search for lower states, in our DFT code (171 atoms): 43 s on one H200."]}